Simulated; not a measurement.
{"formula": "NbNiSe5", "space_group": "Cmcm", "property": "magnetic ground state among collinear orders", "method": {"name": "r²SCAN+rVV10", "program": "dft", "known_error": "On metals of V to Ni other than oxides and halides in our tests, it told rightly whether a magnet has a net moment or is an antiferromagnet in 82 of 96, made strong magnets' net moments 14% too large on average, and gave moments to 13 of 22 that have no magnetic order. Its competing phases and elements may have used any of our builds. Put on one zero, their energies agreed within 0.13 meV per atom in nine of ten, but about one magnetic run in fifty ended in another state."}, "structure": {"cell": {"a": 3.441, "b": 12.601, "c": 13.771}, "sites": [["Ni", "4a", 0, 0, 0], ["Nb", "4c", 0, 0.4955, 0.25], ["Se", "4c", 0, 0.8392, 0.25], ["Se", "8f", 0, 0.104, 0.1435], ["Se", "8f", 0, 0.3967, 0.0742]], "relaxed_in": "r²SCAN+rVV10", "starting_structure": "a guess, made by putting other elements into another crystal's structure, and relaxing or resizing it with learned potentials"}, "values": {"magnetic_order": "none", "kind_of_order_is_decided_in_this_method": true, "net_moment_μB_per_formula_unit": 0.0}, "ground_state": {"method": "r²SCAN+rVV10", "program": "dft", "energy_above_hull_meV_per_atom": 12}, "notes_on_the_results": {"notes": ["No lower state came from starting with parallel or opposed spins."]}}